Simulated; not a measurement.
{"title": "Diffusion of Ar through Mo₃Si, as an interstitial", "series": ["Ar in silicides, between the sites", "Light impurities in Mo₃Si, between the sites"], "method": "Plane-wave PAW DFT in VASP 6.6.1, in a neutral periodic cell of the ideal crystal, of fixed size, with no spin–orbit coupling. The supercells have no spin, though PBEsol tested the guest's main structures for a moment. The learned potentials PET-MAD-S 1.6 and PET-OMat-S 1.0 proposed structures and shaped the optimiser's steps, and give none of the values. r²SCAN relaxed them with quicker settings: a coarse 2×2×2 k-mesh, a smearing of 0.2 eV, a cutoff of 400 eV, and softer PAW datasets, some with fewer semicore shells. Those also gave the guest's force constants, by central differences with the host held still. Its final energies are single points at 500 eV, with the recommended or harder datasets, on a 4×4×4 mesh in the coarse mesh's density (Harris's energy), extrapolated from a smearing of 0.1 eV to none. For those each structure was given any symmetry that it had within 0.1 Å, and stretched to those datasets' lattice, which was relaxed at 800 eV. r²SCAN+rVV10, PBEsol and RPBE gave single points at those structures on the coarse mesh, stretched to each one's own lattice (for r²SCAN+rVV10 only to first order, by the pressure), and take r²SCAN's correction for the mesh and its force constants. Each relaxed its own gases and elements.", "search": "Between them the potentials found 14 forms and tried 75 paths. r²SCAN's runs on those that could matter numbered 12 for single points, 3 for relaxations and 9 for searches for saddles. Each new saddle that converged was followed down to its ends. Twenty random cases were searched again, harder and from another seed but with the same potentials. They gave no path that was over 0.02 eV (1%) lower. The guest may push out a host atom that stays near, but the crystal has no other defect. In a real film, grain boundaries are often much faster than the lattice.", "definitions": "A migration barrier is the highest saddle of the lowest path found on which the guest can travel without end in those directions, over its lowest form. Directions are on the conventional cell's three axes. The diffusivity is a lone interstitial's, from harmonic transition-state theory for each hop found, summed over the crystal's network of them. It counts only the guest's own vibrations, and leaves out the host's, tunnelling, recrossing, expansion, melting and changes of phase. The theory fails where a barrier is under a few kT, and an error of 0.1 eV is 0.75 decades at 400 °C. The activation energy and D₀ are those of the tangent to ln D against 1/kT. The permeability is the interstitials' steady flux times a film's thickness, with 1 bar of each named gas on one side and no guest on the other. It assumes a dilute solution, surfaces in equilibrium with the gases, and that no compound of the guest forms, so under a reactive gas it's only a coefficient, to be scaled down to the guest's real activity. A relaxation volume is the defect's swelling of the crystal at a fixed shape: the rise in the cell's pressure times its volume, over the bulk modulus for an even scaling of the perfect crystal. A free crystal's can differ much where the crystal is anisotropic or its atoms shift under pressure, and a small one even in sign. The strain energy is roughly what the even swelling would release, and hasn't been taken off.", "known_errors": "We found no sound measurement for this sort of guest and host, so these values are unchecked. In tests, a still finer mesh moved barriers by up to 0.04 eV (3%) in eight cases, harder datasets at 600 eV by up to 0.01 eV (1%) in six, and a self-consistent density by as much in five. The fine mesh's own correction can be 0.2 eV (about 10%), so the path that the coarse one chose may not be quite the lowest. The cell's size wasn't tested. Relaxation volumes come from the coarse mesh, and were up to 12% off for five interstitials, and probably about 20% for copper's vacancy, though one doubtful test gave 50%. A hop that seemed to lie well under the highest had only one single point, which can miss its top.", "doubts": ["Some of these results are doubtful; see the notes after them."], "host": {"name": "Mo₃Si", "structure": "Cr₃Si type (A15)", "space_group": "Pm-3n (223)", "r²SCAN lattice constants, Å": [4.89, 4.89, 4.89], "r²SCAN bulk modulus, under a uniform stretch with no relaxation, GPa": 265, "supercell": "128 sites, about 14 Å or more from their images", "formation energy, eV per atom": {"r²SCAN": -0.33, "r²SCAN+rVV10": -0.34, "PBEsol": -0.37, "RPBE": -0.31}, "r²SCAN mean Bader charges, e": {"Mo": 0.2, "Si": -0.61}}, "traps": "In r²SCAN, the Mo vacancy binds this guest by 6.99 eV. In r²SCAN, the Si vacancy binds this guest by 6.74 eV. With vacancies in equilibrium, r²SCAN has at most about 10^-36 of the guests as interstitials at 400 °C. So a measured diffusivity would be that much lower, unless the guest moves faster with vacancies, which wasn't calculated. Such traps lower the effective diffusivity, but not the steady permeation by interstitials.", "values": {"migration barrier in all three dimensions, eV": {"static": {"r²SCAN": 0.36, "r²SCAN+rVV10": 0.36, "PBEsol": 0.42, "RPBE": 0.41}, "with zero-point energies": {"r²SCAN": 0.34, "r²SCAN+rVV10": 0.34, "PBEsol": 0.4, "RPBE": 0.4}}, "agreement": "r²SCAN, r²SCAN+rVV10, PBEsol and RPBE put the lowest static barrier from 0.36 to 0.42 eV, a spread of 17% of r²SCAN's value.", "diffusivity": {"log₁₀ D, with D in m²/s": {"100 °C": {"r²SCAN": -11.4, "r²SCAN+rVV10": -11.5, "PBEsol": -12.3, "RPBE": -12.2}, "400 °C": {"r²SCAN": -9.3, "r²SCAN+rVV10": -9.3, "PBEsol": -9.8, "RPBE": -9.7}, "800 °C": {"r²SCAN": -8.3, "r²SCAN+rVV10": -8.3, "PBEsol": -8.6, "RPBE": -8.6}}, "activation energy at 400 °C, eV": {"r²SCAN": 0.35, "r²SCAN+rVV10": 0.36, "PBEsol": 0.42, "RPBE": 0.41}, "log₁₀ D₀ at 400 °C, with D₀ in m²/s": {"r²SCAN": -6.7, "r²SCAN+rVV10": -6.7, "PBEsol": -6.7, "RPBE": -6.7}}, "log₁₀ of the permeability, in atoms m⁻¹ s⁻¹": {"under Ar": {"100 °C": {"r²SCAN": -177.3, "r²SCAN+rVV10": -176.0, "PBEsol": -167.3, "RPBE": -174.0}, "400 °C": {"r²SCAN": -91.6, "r²SCAN+rVV10": -90.9, "PBEsol": -86.1, "RPBE": -89.8}, "800 °C": {"r²SCAN": -51.9, "r²SCAN+rVV10": -51.4, "PBEsol": -48.4, "RPBE": -50.7}}}}, "the lowest form, in r²SCAN": {"form": "The guest lies 1.73 Å from the nearest site, which is one of Mo.", "guest's nearest atoms' distances, Å": {"Mo": [2.23, 2.23, 2.23], "Si": [2.51, 2.51]}, "guest's Bader charge, e": -0.49, "guest's Bader volume, Å³": 12.3, "quanta of the guest's vibrations, meV": [27, 49, 49], "relaxation volume, Å³": 23.8, "strain energy of the fixed cell, eV": 0.25, "atoms around the guest (x y z from it, Å)": "Mo -1.58 0.00 -1.58; Mo 0.00 -1.58 1.58; Mo 1.58 1.58 0.00; Si 1.45 -1.45 -1.45; Si -1.45 1.45 1.45; Mo 2.46 -1.22 1.22; Mo 1.22 1.22 2.46; Mo -1.22 -2.46 -1.22; Mo -2.46 -1.22 1.22; Mo 1.22 1.22 -2.46; Mo -1.22 2.46 -1.22"}, "the highest saddle for travel in all three dimensions, in r²SCAN": {"on a hop in which": "the guest moves 1.28 Å", "form": "The guest lies 1.51 Å from the nearest site, which is one of Si.", "guest's nearest atoms' distances, Å": {"Si": [2.18], "Mo": [2.2, 2.23, 2.45, 2.55]}, "guest's Bader charge, e": -0.55, "guest's Bader volume, Å³": 12.5, "quanta of the guest's vibrations across the path, meV": [40, 51], "relaxation volume, Å³": 23.6, "strain energy of the fixed cell, eV": 0.25, "atoms around the guest (x y z from it, Å)": "Si -1.29 -1.65 -0.59; Mo 2.13 0.09 -0.54; Mo -1.18 1.68 0.88; Mo -1.02 1.46 -1.69; Mo 0.34 -1.25 2.20; Mo 1.60 -2.40 -0.44; Si 1.61 1.33 2.07; Mo 1.55 2.54 -0.41; Mo 0.36 -1.18 -2.89; Mo -2.12 -1.15 2.03; Mo -3.38 0.09 -0.42"}, "path": {"about": "These hops can be repeated without end, with any steps between forms that differ by under 0.35 Å, which are taken to have no barrier and aren't listed. Energies here are r²SCAN's with the quicker settings, which can be 0.1 eV or more off, over form A, which is the lowest. A form with no energy wasn't fully relaxed in DFT, and its shape may be a learned potential's.", "forms": {"A": {"energy, eV": 0.0, "form": "The guest lies 1.73 Å from the nearest site, which is one of Mo.", "guest's nearest atoms' distances, Å": {"Mo": [2.23, 2.23, 2.23], "Si": [2.51, 2.51]}}, "B": {"energy, eV": null, "form": "The guest lies 1.45 Å from the nearest site, which is one of Si.", "guest's nearest atoms' distances, Å": {"Si": [2.13], "Mo": [2.2, 2.25, 2.26]}}}, "hops": [{"from": "A", "to": "B", "in which": "the guest moves 1.28 Å", "top, eV": 0.34}, {"from": "B", "to": "A", "in which": "the guest moves 1.28 Å", "top, eV": 0.34}]}, "notes_on_the_results": {"doubts": ["The fixed cell holds 0.25 eV of strain with the lowest interstitial, and in a larger one its energy would probably be lower by half of that or more."]}, "run_times": ["a perfect crystal, relaxed in r²SCAN in VASP, 4 runs (1 to 8 atoms): 74 to 553 s each on 32 vCPUs (AMD EPYC, Intel Xeon).", "a perfect crystal, relaxed in PBEsol in VASP, 3 runs (1 to 8 atoms): 35 to 186 s each on 32 vCPUs (AMD EPYC).", "a perfect crystal, relaxed in RPBE in VASP, 3 runs (1 to 8 atoms): 33 to 226 s each on 32 vCPUs (AMD EPYC, Intel Xeon).", "a perfect crystal, relaxed in r²SCAN+rVV10 in VASP, 3 runs (1 to 8 atoms): 50 to 246 s each on 32 vCPUs (AMD EPYC).", "a reference gas, relaxed in r²SCAN in VASP, with its vibrations (1 atoms): 55 s on 16 vCPUs (AMD EPYC).", "a reference gas, relaxed in PBEsol in VASP, with its vibrations (1 atoms): 25 s on 16 vCPUs (Intel Xeon).", "a reference gas, relaxed in RPBE in VASP, with its vibrations (1 atoms): 31 s on 16 vCPUs (AMD EPYC).", "a reference gas, relaxed in r²SCAN+rVV10 in VASP, with its vibrations (1 atoms): 80 s on 16 vCPUs (Intel Xeon).", "single points in r²SCAN and r²SCAN+rVV10 in VASP, with Bader charges by critic2, and r²SCAN's levels on the fine mesh, 3 runs (128 to 129 atoms): 6,106 to 9,549 s each on 32 vCPUs (AMD EPYC, Intel Xeon).", "a PBEsol single point in VASP, on the coarse mesh, 3 runs (128 to 129 atoms): 1,259 to 1,551 s each on 16 vCPUs (AMD EPYC).", "a RPBE single point in VASP, on the coarse mesh, 3 runs (128 to 129 atoms): 1,199 to 2,831 s each on 16 vCPUs (AMD EPYC, Intel Xeon).", "a search for forms and paths with the learned potential PET-MAD-S 1.6, which only proposes structures (129 atoms): 1,070 s on 8 vCPUs (AMD EPYC).", "a search for forms and paths with the learned potential PET-OMat-S 1.0, which only proposes structures (129 atoms): 653 s on 8 vCPUs (AMD EPYC).", "the choice of the next runs, with any further paths from the learned potential PET-MAD-S 1.6, 10 runs: 2 to 50 s each on 4 vCPUs (AMD EPYC, Intel Xeon).", "a r²SCAN single point in VASP, to screen a proposed structure, 12 runs (129 atoms): 1,064 to 2,711 s each on 16 vCPUs (AMD EPYC, Intel Xeon).", "a r²SCAN relaxation in VASP, with the guest's force constants, 3 runs (129 atoms): 8,556 to 9,615 s each on 32 vCPUs (AMD EPYC).", "a r²SCAN search for a saddle in VASP, with the guest's force constants and a descent to its ends, 6 runs (129 atoms): 3,642 to 8,024 s each on 32 vCPUs (AMD EPYC).", "a r²SCAN search for a saddle in VASP, from an elastic band, with the guest's force constants and a descent to its ends, 3 runs (129 atoms): 12,111 to 29,853 s each on 32 vCPUs (AMD EPYC).", "PBEsol single points in VASP, with and without spin, 2 runs (129 atoms): 2,251 to 2,549 s each on 16 vCPUs (AMD EPYC, Intel Xeon)."]}